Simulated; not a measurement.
{"material": "P6₃/mmc Ta₂AlC(0001) on P2₁ HfZrO₄(001) [ferroelectric hafnia (100)]", "family": "metals on semiconductors and insulators", "design": {"substrate": "HfZrO4 P2_1", "film": "Ta2AlC", "fit": 1}, "method": "One abrupt interface between two stoichiometric slabs in vacuum, at 0 K, with the film strained to the substrate. Indices are on the axes of each space group's standard setting. Each crystal was relaxed beforehand in r²SCAN+rVV10 in VASP. The learned potential PET-MAD ranked its faces and endings, and with D3 chose the arrangement, and but for magnetic metals and some other magnets set the film's thinning and inner displacements and each slab's far face, which DFT holds as they are. r²SCAN+rVV10 in our DFT code (PAW, 480 eV, dipole correction) relaxed up to 6 Å on each side of the interface, and the same atoms of each slab alone, for up to three pairs of endings. The values are those of the pair with the highest work of separation less the cost of its two cuts, which is the potential's less what the bare slabs gain in DFT. That pair's bare substrate is then looked up in a table, made once beforehand, of the slabs that this library's calculations relaxed for the same cut of that face. The lowest in the same cell and on the same k-mesh is taken, unless one on another mesh, or in a smaller cell that tiles this one, is clearly lower. Any with more paired anions is passed over. The table's slab is run as it stands, in this cell and on this k-mesh, and here it's 0.06 J/m² lower than the search's own. So the work of separation, the substrate's bare levels and the dipole are that slab's. The bare film is the search's own, and may not be its lowest. The field that carries the joined cell's band edges to the interface is still fitted with the search's own slab. Band edges are those of the unstrained bulk crystals in HSE06, plus any spin–orbit shift, lined up by the atoms' potentials in each slab's middle, and followed to the interface along any field there. The spin–orbit shifts of HfZrO₄ are from r²SCAN in VASP.", "check_against_measurements": {"summary": "The barriers were compared with published measurements on 249 pairs, whatever face was measured and with a pair's two barriers related by its measured gap, and were 0.45 eV off for electrons and 0.53 for holes (root mean square), with the largest misses on wide gaps. Their differences between two substrates under one metal beat predicting none, though for electrons only narrowly without the gaps of over 5 eV, but those between two metals on one substrate didn't: they were 0.44 eV off against 0.38, though 70% of those measured at 0.2 eV or more had the right sign. The works were compared with those of 62 pairs, mostly from liquid drops on ceramics or glass and then raised by 28% (the median by which the solid metals' calculated surface energies exceed their liquids' measured surface tensions), and were 0.76 J/m² too high on average, most of all on nitrides, SiC and diamond, and their differences were worse than predicting none (1.04 against 0.54 J/m²). The dipole is unchecked. Where two metals' barriers were calculated to differ by 0.65 eV or more, the measured difference was typically a third of that, so a ranking of metals is the calculation's, and may not hold in real contacts. The 25 electron barriers that were calculated at 0.6 eV or less, with 1.5 eV or more for holes, were 0.5 eV too low on average. About a fifth of the library was added after this comparison: most of its magnets, ordered alloys and semimetals, every crystal of over 24 atoms, and those with Pr, Nd or a noble gas. Eleven electron barriers with those metals, seven of them Cr's, were then 0.77 eV off, or 0.43 without Cr on BN, which was 2.2 eV too low. Three more were stopped unfinished.", "properties": {"electron barrier": {"bar": "missed, with an error in a change of substrate of 0.63 eV, against a bar of 0.40 and 1.31 for predicting no change", "least_change_taken_as_resolved": "0.65 eV"}, "hole barrier": {"bar": "missed, with an error in a change of substrate of 0.80 eV, against a bar of 0.40 and 1.71 for predicting no change", "least_change_taken_as_resolved": "0.8 eV"}}, "failed": {"a barrier's change between two metals on one substrate": "an error of 0.44 eV, against a bar of 0.40 and 0.38 for predicting no change", "work of separation": "an error in a change of 1.04 J/m², against a bar of 0.45 and 0.54 for predicting no change"}}, "known_limit": "Against measurements of liquid metals on crystals with a gap, this method's works of separation did worse than predicting no change. They are those of ideal, clean faces, and can be many times the measured ones, above all on diamond, SiC and nitrides.", "warnings": ["Under this face, HfZrO₄'s ordered cell has planes with unlike shares of Hf and Zr, where a random alloy's are alike. So its bare levels and the values belong to this ordering and ending, and needn't be the alloy's.", "HfZrO₄ is a small ordered cell, which stands for a crystal whose mixed atoms are usually disordered. Its gap and band edges may differ from a random one's by a few tenths of an eV.", "Nothing tests how far the two crystals would react in time, or whether this interface could be grown. Other faces, endings or oxygen contents can give very different values."], "caution": "Some of these results are doubtful; see the notes after them.", "substrate": {"formula": "HfZrO4", "space_group": "P2_1", "lattice_lengths_A": [5.039, 5.06, 5.247], "face": "(001)", "cells_in_the_ending": 1, "outer_planes_before_relaxing": "O, O at 0.5 Å, Zr at 1.1 Å, Zr at 1.4 Å (the cut goes through a plane of O₂, and leaves it partly filled, with O)", "on_the_relaxed_bare_face": "each element's outermost atom lies at a depth of 0.0 Å for O, 1.0 Å for Zr and 3.5 Å for Hf", "hse06_gap_eV": 5.7, "r2scan_rvv10_gap_without_spin_orbit_coupling_eV": 4.6, "spin_orbit_coupling_included": true, "bare_ionisation_energy_eV": 8.91, "bare_electron_affinity_eV": 3.21}, "film": {"formula": "Ta2AlC", "space_group": "P6_3/mmc", "lattice_lengths_A": [3.068, 3.068, 13.912], "face": "(0001)", "cells_in_the_ending": 1, "outer_planes_before_relaxing": "Ta, C at 1.3 Å, Ta at 2.5 Å", "on_the_relaxed_bare_face": "each element's outermost atom lies at a depth of 0.0 Å for Ta, 1.3 Å for C and 4.8 Å for Al", "note": "The lattice lengths are the unstrained crystal's, and the bare levels the strained film's.", "bare_work_function_eV": 5.23}, "fit": "10 cells of Ta₂AlC(0001) on 3 of HfZrO₄(001), with [1-100] along [010], in 76.5 Å² and 224 atoms; the film is strained by −1.4% and −4.8% in the plane and +2.5% along its normal", "values": {"electron_barrier_eV": 1.17, "hole_barrier_eV": 4.53, "work_of_separation_J_per_m2": 2.81, "shortest_distance_across_A": 2.11, "interface_dipole_eV": 0.85}, "standard_errors": {"electron_barrier_eV": 0.06, "hole_barrier_eV": 0.06, "work_of_separation_J_per_m2": 0.01, "interface_dipole_eV": 0.15}, "definitions": {"electron_barrier_eV": "The substrate's conduction edge less the Fermi level.", "hole_barrier_eV": "The Fermi level less the substrate's valence edge.", "work_of_separation_J_per_m2": "The energy to part the interface into two relaxed slabs, with the film still strained.", "shortest_distance_across_A": "The shortest distance between an atom of the substrate and one of the film.", "interface_dipole_eV": "How far joining raises the film's levels against the substrate's, from where a common vacuum level puts them.", "standard_errors": "Rough allowances for tied endings or joined cells, a field in a slab, charge in r²SCAN's bands or a semimetal's gap on the k-mesh. They aren't statistical, and leave out the method's own error."}, "search": ["the learned potential PET-MAD, with D3's dispersion, relaxed 64 placings of 4 pairs of endings, and has a work of separation of 3.15 J/m² for this one, against its own bare slabs", "HfZrO₄ ends, before relaxing and in one cell of its face, in O, O at 0.5 Å, Zr at 1.1 Å, Zr at 1.4 Å (the cut goes through a plane of O₂, and leaves it partly filled, with O)", "Ta₂AlC ends, before relaxing and in one cell of its face, in Ta, C at 1.3 Å, Ta at 2.5 Å", "HfZrO₄'s indices are on its ordered cell's axes, and its (001) is the (100) face of its parent ferroelectric hafnia"], "other_endings": ["with HfZrO₄ ending in O, O at 0.5 Å, Hf at 1.0 Å, Hf at 1.4 Å (the cut goes through a plane of O₂, and leaves it partly filled, with O), the search's own cells rank 0.09 J/m² behind in the same DFT, and that pair was taken no further", "with Ta₂AlC ending in Al, Ta at 2.2 Å, the search's own cells rank 0.95 J/m² behind in the same DFT, and that pair was taken no further", "another pair of endings ties with the first, in this ranking or in the potential's alone, so its values could have come first"], "bonding": "shortest distance across 2.11 Å (Ta–O, the film's atom first); contacts within 1.17 times their covalent radii and 0.7 Å of both atoms' shortest: Ta–O 18.3 per nm² at 2.11–2.40 Å, Ta–Zr 1.3 per nm² at 2.89 Å", "structure": {"cell_A": [[0.0, 5.06, 0.0], [-15.118, 0.0, 0.0], [0.0, 0.0, 48.0]], "symbols": "O O Hf Hf O O O O Zr Zr O O O O Hf Hf O O O O Zr Zr O O O O Hf Hf O O O O Zr Zr O O O O Hf Hf O O O O Zr Zr O O O O Hf Hf O O O O Zr Zr O O O O Hf Hf O O O O Zr Zr O O O O Hf Hf O O O O Zr Zr O O O O Hf Hf O O O O Zr Zr O O O O Hf Hf O O O O Zr Zr O O O O Hf Hf O O O O Zr Zr O O O O Hf Hf O O O O Zr Zr O O O O Hf Hf O O O O Zr Zr O O Al Ta C Ta Al Ta C Ta Al Ta C Ta Al Ta C Ta Al Ta C Ta Al Ta C Ta Al Ta C Ta Al Ta C Ta Al Ta C Ta Al Ta C Ta Al Ta C Ta Al Ta C Ta Al Ta C Ta Al Ta C Ta Al Ta C Ta Al Ta C Ta Al Ta C Ta Al Ta C Ta Al Ta C Ta Al Ta C Ta", "substrate_atoms": 144, "positions_from_the_learned_potential_A": [[-5.03, 1.22, 6.93], [-7.59, 3.9, 7.12], [-8.87, 2.5, 7.86], [-6.27, 0.03, 8.04], [-7.37, 1.57, 8.72], [-9.98, 3.77, 8.96], [-9.98, 1.25, 9.51], [-7.3, 4.21, 9.85], [-6.25, 2.51, 10.47], [-8.89, 0.0, 10.76], [-7.91, 1.77, 11.35], [-5.22, 3.79, 11.78], [-5.24, 1.26, 12.09], [-7.91, 4.34, 12.56], [-8.92, 2.52, 13.09], [-6.21, 5.05, 13.42], [-7.22, 1.8, 13.94], [-9.88, 3.78, 14.47], [-9.89, 1.25, 14.64], [-7.18, 4.36, 15.18], [-6.22, 2.51, 15.71], [-8.9, 5.04, 16.04], [-7.94, 1.83, 16.57], [-5.24, 3.78, 17.12], [-5.25, 1.25, 17.29], [-7.91, 4.34, 17.81], [-8.91, 2.52, 18.33], [-6.21, 5.05, 18.67], [-7.22, 1.8, 19.19], [-9.88, 3.78, 19.72], [-9.89, 1.25, 19.89], [-7.18, 4.36, 20.43], [-6.22, 2.51, 20.96], [-8.9, 5.04, 21.29], [-7.94, 1.83, 21.82], [-5.19, 3.76, 22.4], [-5.28, 1.25, 22.57], [-7.84, 4.25, 23.0], [-8.94, 2.56, 23.55], [-6.16, 4.94, 23.89], [-7.47, 1.46, 24.69], [-9.89, 3.91, 24.9], [-9.94, 1.38, 25.17], [-7.24, 4.06, 25.49], [-6.22, 2.43, 26.09], [-8.79, 0.11, 26.23], [-7.43, 1.11, 27.57], [-6.03, 3.55, 27.8], [-15.11, 1.22, 6.93], [-2.55, 3.9, 7.12], [-3.83, 2.5, 7.86], [-1.23, 0.03, 8.04], [-2.33, 1.57, 8.72], [-4.94, 3.77, 8.96], [-4.94, 1.25, 9.51], [-2.26, 4.21, 9.85], [-1.21, 2.51, 10.47], [-3.85, 0.0, 10.76], [-2.87, 1.77, 11.35], [-0.18, 3.79, 11.78], [-0.2, 1.26, 12.09], [-2.87, 4.34, 12.56], [-3.88, 2.52, 13.09], [-1.17, 5.05, 13.42], [-2.18, 1.8, 13.94], [-4.84, 3.78, 14.47], [-4.85, 1.25, 14.64], [-2.15, 4.36, 15.18], [-1.18, 2.51, 15.71], [-3.86, 5.04, 16.04], [-2.9, 1.83, 16.57], [-0.2, 3.78, 17.12], [-0.21, 1.25, 17.29], [-2.87, 4.34, 17.81], [-3.88, 2.52, 18.33], [-1.17, 5.05, 18.67], [-2.18, 1.8, 19.19], [-4.84, 3.78, 19.72], [-4.85, 1.25, 19.89], [-2.14, 4.36, 20.43], [-1.18, 2.51, 20.96], [-3.86, 5.04, 21.29], [-2.9, 1.83, 21.82], [-0.2, 3.79, 22.38], [-0.21, 1.26, 22.58], [-2.84, 4.31, 23.15], [-3.82, 2.48, 23.57], [-1.11, 5.04, 23.93], [-2.2, 1.74, 24.49], [-4.8, 3.7, 25.06], [-4.92, 1.17, 25.11], [-1.97, 4.38, 25.86], [-1.19, 2.49, 26.28], [-3.7, 0.03, 26.45], [-3.07, 1.89, 26.92], [-14.97, 3.56, 27.7], [-10.07, 1.22, 6.93], [-12.63, 3.9, 7.12], [-13.91, 2.5, 7.86], [-11.31, 0.03, 8.04], [-12.41, 1.57, 8.72], [-15.02, 3.77, 8.96], [-15.02, 1.25, 9.51], [-12.34, 4.21, 9.85], [-11.29, 2.51, 10.47], [-13.93, 0.0, 10.76], [-12.95, 1.77, 11.35], [-10.26, 3.79, 11.78], [-10.28, 1.26, 12.09], [-12.95, 4.34, 12.56], [-13.96, 2.52, 13.09], [-11.25, 5.05, 13.42], [-12.26, 1.8, 13.94], [-14.92, 3.78, 14.47], [-14.93, 1.25, 14.64], [-12.22, 4.36, 15.18], [-11.26, 2.51, 15.71], [-13.94, 5.04, 16.04], [-12.98, 1.83, 16.57], [-10.28, 3.78, 17.12], [-10.29, 1.25, 17.29], [-12.95, 4.34, 17.81], [-13.95, 2.52, 18.33], [-11.25, 5.05, 18.67], [-12.26, 1.8, 19.19], [-14.92, 3.78, 19.72], [-14.93, 1.25, 19.89], [-12.22, 4.36, 20.43], [-11.26, 2.51, 20.96], [-13.94, 5.04, 21.29], [-12.98, 1.83, 21.82], [-10.27, 3.8, 22.37], [-10.27, 1.28, 22.55], [-12.95, 4.35, 23.07], [-13.95, 2.54, 23.59], [-11.31, 0.08, 23.89], [-12.28, 1.84, 24.47], [-14.91, 3.77, 24.98], [-14.94, 1.27, 25.21], [-12.22, 4.38, 25.68], [-11.18, 2.71, 26.25], [-13.89, 0.06, 26.51], [-12.7, 1.7, 27.04], [-9.08, 3.51, 27.58], [-3.03, 0.13, 41.07], [-4.54, 4.35, 38.82], [-3.02, 3.52, 37.53], [-3.03, 0.16, 36.23], [-4.54, 4.4, 33.97], [-3.03, 0.18, 31.68], [-3.01, 3.53, 30.37], [-4.55, 4.36, 29.17], [-6.05, 0.13, 41.07], [-7.56, 4.35, 38.82], [-6.05, 3.52, 37.53], [-6.05, 0.16, 36.23], [-7.56, 4.4, 33.97], [-6.06, 0.17, 31.73], [-6.08, 3.52, 30.45], [-7.54, 4.37, 29.07], [-4.54, 2.66, 41.07], [-6.05, 1.82, 38.82], [-4.54, 0.99, 37.53], [-4.54, 2.69, 36.23], [-6.05, 1.87, 33.97], [-4.52, 2.7, 31.71], [-4.54, 1.01, 30.39], [-6.04, 1.85, 29.13], [-9.07, 0.13, 41.07], [-10.59, 4.35, 38.82], [-9.07, 3.52, 37.53], [-9.07, 0.16, 36.23], [-10.59, 4.4, 33.97], [-9.08, 0.15, 31.69], [-9.06, 3.51, 30.35], [-10.54, 4.31, 29.07], [-7.56, 2.66, 41.07], [-9.07, 1.82, 38.82], [-7.56, 0.99, 37.53], [-7.56, 2.69, 36.23], [-9.07, 1.87, 33.97], [-7.58, 2.68, 31.71], [-7.57, 0.99, 30.37], [-9.07, 1.83, 28.98], [-12.1, 0.13, 41.07], [-13.61, 4.35, 38.82], [-12.1, 3.52, 37.53], [-12.1, 0.16, 36.23], [-13.61, 4.4, 33.97], [-12.06, 0.16, 31.7], [-12.06, 3.49, 30.39], [-13.63, 4.3, 29.26], [-10.59, 2.66, 41.07], [-12.1, 1.82, 38.82], [-10.58, 0.99, 37.53], [-10.59, 2.69, 36.23], [-12.1, 1.87, 33.97], [-10.57, 2.67, 31.68], [-10.56, 0.98, 30.33], [-12.13, 1.75, 29.01], [-0.0, 0.13, 41.07], [-1.52, 4.35, 38.82], [-0.0, 3.52, 37.53], [-0.0, 0.16, 36.23], [-1.52, 4.4, 33.97], [-0.01, 0.17, 31.74], [-0.04, 3.51, 30.48], [-1.47, 4.37, 29.1], [-13.61, 2.66, 41.07], [-0.0, 1.82, 38.82], [-13.61, 0.99, 37.53], [-13.61, 2.69, 36.23], [-0.0, 1.87, 33.97], [-13.58, 2.68, 31.73], [-13.61, 0.97, 30.44], [-15.12, 1.84, 29.12], [-1.52, 2.66, 41.07], [-3.03, 1.82, 38.82], [-1.51, 0.99, 37.53], [-1.52, 2.69, 36.23], [-3.03, 1.87, 33.97], [-1.54, 2.69, 31.71], [-1.5, 1.0, 30.39], [-3.0, 1.83, 28.97]], "relaxed_positions_A": [[-5.03, 1.22, 6.93], [-7.59, 3.9, 7.12], [-8.87, 2.5, 7.86], [-6.27, 0.03, 8.04], [-7.37, 1.57, 8.72], [-9.98, 3.77, 8.96], [-9.98, 1.25, 9.51], [-7.3, 4.21, 9.85], [-6.25, 2.51, 10.47], [-8.89, 0.0, 10.76], [-7.91, 1.77, 11.35], [-5.22, 3.79, 11.78], [-5.24, 1.26, 12.09], [-7.91, 4.34, 12.56], [-8.92, 2.52, 13.09], [-6.21, 5.05, 13.42], [-7.22, 1.8, 13.94], [-9.88, 3.78, 14.47], [-9.89, 1.25, 14.64], [-7.18, 4.36, 15.18], [-6.22, 2.51, 15.71], [-8.9, 5.04, 16.04], [-7.94, 1.83, 16.57], [-5.24, 3.78, 17.12], [-5.25, 1.25, 17.29], [-7.91, 4.34, 17.81], [-8.91, 2.52, 18.33], [-6.21, 5.05, 18.67], [-7.22, 1.8, 19.19], [-9.88, 3.78, 19.72], [-9.89, 1.25, 19.89], [-7.18, 4.36, 20.43], [-6.22, 2.51, 20.96], [-8.9, 5.04, 21.29], [-7.94, 1.83, 21.82], [-5.21, 3.77, 22.36], [-5.27, 1.24, 22.55], [-7.86, 4.26, 22.99], [-8.95, 2.56, 23.57], [-6.17, 4.95, 23.89], [-7.46, 1.49, 24.65], [-9.89, 3.91, 24.87], [-9.96, 1.39, 25.2], [-7.24, 4.06, 25.49], [-6.2, 2.43, 26.11], [-8.78, 0.11, 26.24], [-7.48, 1.18, 27.55], [-6.14, 3.6, 27.8], [-15.11, 1.22, 6.93], [-2.55, 3.9, 7.12], [-3.83, 2.5, 7.86], [-1.23, 0.03, 8.04], [-2.33, 1.57, 8.72], [-4.94, 3.77, 8.96], [-4.94, 1.25, 9.51], [-2.26, 4.21, 9.85], [-1.21, 2.51, 10.47], [-3.85, 0.0, 10.76], [-2.87, 1.77, 11.35], [-0.18, 3.79, 11.78], [-0.2, 1.26, 12.09], [-2.87, 4.34, 12.56], [-3.88, 2.52, 13.09], [-1.17, 5.05, 13.42], [-2.18, 1.8, 13.94], [-4.84, 3.78, 14.47], [-4.85, 1.25, 14.64], [-2.15, 4.36, 15.18], [-1.18, 2.51, 15.71], [-3.86, 5.04, 16.04], [-2.9, 1.83, 16.57], [-0.2, 3.78, 17.12], [-0.21, 1.25, 17.29], [-2.87, 4.34, 17.81], [-3.88, 2.52, 18.33], [-1.17, 5.05, 18.67], [-2.18, 1.8, 19.19], [-4.84, 3.78, 19.72], [-4.85, 1.25, 19.89], [-2.14, 4.36, 20.43], [-1.18, 2.51, 20.96], [-3.86, 5.04, 21.29], [-2.9, 1.83, 21.82], [-0.21, 3.79, 22.34], [-0.2, 1.25, 22.55], [-2.87, 4.34, 23.11], [-3.83, 2.48, 23.58], [-1.13, 5.06, 23.93], [-2.18, 1.78, 24.44], [-4.82, 3.69, 25.01], [-4.92, 1.16, 25.1], [-1.99, 4.42, 25.8], [-1.21, 2.54, 26.3], [-3.71, 0.03, 26.46], [-3.06, 1.89, 26.85], [-14.97, 3.6, 27.68], [-10.07, 1.22, 6.93], [-12.63, 3.9, 7.12], [-13.91, 2.5, 7.86], [-11.31, 0.03, 8.04], [-12.41, 1.57, 8.72], [-15.02, 3.77, 8.96], [-15.02, 1.25, 9.51], [-12.34, 4.21, 9.85], [-11.29, 2.51, 10.47], [-13.93, 0.0, 10.76], [-12.95, 1.77, 11.35], [-10.26, 3.79, 11.78], [-10.28, 1.26, 12.09], [-12.95, 4.34, 12.56], [-13.96, 2.52, 13.09], [-11.25, 5.05, 13.42], [-12.26, 1.8, 13.94], [-14.92, 3.78, 14.47], [-14.93, 1.25, 14.64], [-12.22, 4.36, 15.18], [-11.26, 2.51, 15.71], [-13.94, 5.04, 16.04], [-12.98, 1.83, 16.57], [-10.28, 3.78, 17.12], [-10.29, 1.25, 17.29], [-12.95, 4.34, 17.81], [-13.95, 2.52, 18.33], [-11.25, 5.05, 18.67], [-12.26, 1.8, 19.19], [-14.92, 3.78, 19.72], [-14.93, 1.25, 19.89], [-12.22, 4.36, 20.43], [-11.26, 2.51, 20.96], [-13.94, 5.04, 21.29], [-12.98, 1.83, 21.82], [-10.28, 3.79, 22.33], [-10.27, 1.27, 22.55], [-12.96, 4.35, 23.05], [-13.96, 2.54, 23.61], [-11.33, 0.07, 23.92], [-12.3, 1.83, 24.46], [-14.89, 3.81, 24.94], [-14.95, 1.3, 25.21], [-12.2, 4.38, 25.68], [-11.17, 2.71, 26.34], [-13.87, 0.09, 26.49], [-12.76, 1.76, 27.06], [-9.15, 3.53, 27.55], [-3.07, 0.19, 41.07], [-4.58, 4.42, 38.82], [-3.06, 3.59, 37.53], [-3.07, 0.22, 36.23], [-4.58, 4.46, 33.96], [-3.07, 0.22, 31.67], [-3.05, 3.58, 30.35], [-4.61, 4.4, 29.15], [-6.09, 0.19, 41.07], [-7.6, 4.42, 38.82], [-6.09, 3.59, 37.53], [-6.09, 0.22, 36.23], [-7.6, 4.46, 33.96], [-6.09, 0.23, 31.72], [-6.12, 3.56, 30.44], [-7.59, 4.41, 29.09], [-4.58, 2.72, 41.07], [-6.09, 1.89, 38.82], [-4.58, 1.06, 37.53], [-4.58, 2.76, 36.23], [-6.09, 1.93, 33.96], [-4.57, 2.75, 31.71], [-4.57, 1.05, 30.38], [-6.09, 1.88, 29.13], [-9.11, 0.19, 41.07], [-10.63, 4.42, 38.82], [-9.11, 3.59, 37.53], [-9.11, 0.22, 36.23], [-10.63, 4.46, 33.96], [-9.12, 0.21, 31.69], [-9.11, 3.57, 30.35], [-10.59, 4.38, 29.05], [-7.6, 2.72, 41.07], [-9.11, 1.89, 38.82], [-7.6, 1.06, 37.53], [-7.6, 2.76, 36.23], [-9.11, 1.93, 33.96], [-7.61, 2.74, 31.71], [-7.62, 1.04, 30.37], [-9.1, 1.85, 29.0], [-12.14, 0.19, 41.07], [-13.65, 4.42, 38.82], [-12.14, 3.59, 37.53], [-12.14, 0.22, 36.23], [-13.65, 4.46, 33.96], [-12.12, 0.21, 31.71], [-12.11, 3.54, 30.42], [-13.67, 4.37, 29.27], [-10.63, 2.72, 41.07], [-12.14, 1.89, 38.82], [-10.62, 1.06, 37.53], [-10.63, 2.76, 36.23], [-12.14, 1.93, 33.96], [-10.61, 2.73, 31.68], [-10.61, 1.04, 30.35], [-12.14, 1.85, 29.09], [-0.04, 0.19, 41.07], [-1.55, 4.42, 38.82], [-0.04, 3.59, 37.53], [-0.04, 0.22, 36.23], [-1.55, 4.46, 33.96], [-0.06, 0.23, 31.73], [-0.07, 3.57, 30.46], [-1.49, 4.4, 29.08], [-13.65, 2.72, 41.07], [-0.04, 1.89, 38.82], [-13.65, 1.06, 37.53], [-13.65, 2.76, 36.23], [-0.04, 1.93, 33.96], [-13.64, 2.74, 31.74], [-13.65, 1.04, 30.44], [-15.13, 1.87, 29.13], [-1.56, 2.72, 41.07], [-3.07, 1.89, 38.82], [-1.55, 1.06, 37.53], [-1.55, 2.76, 36.23], [-3.07, 1.93, 33.96], [-1.58, 2.74, 31.69], [-1.56, 1.06, 30.35], [-3.05, 1.9, 28.96]], "largest_force_eV_per_A": 0.053}, "notes_on_the_results": {"warnings": ["HfZrO₄'s bare levels, and so the dipole, are those of its partly filled plane, and may be far from a real surface's. So may the line-up, where the crystals hardly bond.", "The crystals have begun to react or mix, and the values include that. These atoms have lost at least half of their shortest bonds to their own crystal, and are bonded to the other: 1 O of HfZrO₄ (from Zr to Ta).", "Alone, the slab of HfZrO₄ has rearranged, moving an atom of O by 2.0 Å. Its bare levels are that slab's, and the work is measured against it.", "The method joins the film to the table's slab again only where under 0.5 J/m² of work is left, so this joined cell is the search's own, and may not be the lowest. A lower one would have a higher work, and could have another line-up and dipole.", "The comparison with measurements had each search's own bare slabs and joined cell, so it doesn't test a work that is found this way."]}, "run_times": ["structure search with the learned potential PET-MAD and D3 (224 atoms): 693 s on 16 vCPUs (Intel Xeon).", "r²SCAN+rVV10 potentials and edges of a bulk crystal in our DFT code (12 atoms): 9 s on 16 vCPUs (AMD EPYC).", "HSE06 band edges of a bulk crystal in our DFT code (12 atoms): 15 s on 16 vCPUs (Intel Xeon).", "r²SCAN+rVV10 relaxation of a slab in our DFT code, 7 runs (80 to 224 atoms): 57 to 1,722 s each on 16 vCPUs (AMD EPYC, Intel Xeon).", "r²SCAN+rVV10 single point of a slab in our DFT code, 7 runs (80 to 224 atoms): 47 to 556 s each on 16 vCPUs (AMD EPYC, Intel Xeon).", "r²SCAN+rVV10 single point of the table's slab in our DFT code (144 atoms): 214 s on 16 vCPUs (AMD EPYC).", "HSE06 band edges of HfZrO₄, at listed points and over the zone, in our DFT code (12 atoms): 19 s on 16 vCPUs (AMD EPYC)."]}